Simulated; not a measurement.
{"series": "Thermal ALD from RuCp2 and O3", "what_changes": "the film or its face", "about": "These values are gathered from the members' own records, and the series may have further members that aren't given here. A pair of members is compared in the methods that have both. The methods disagree on it if two put it in opposite orders, each by more than any stated margin, and it's otherwise too close to tell if one is within that margin. Signs are counted likewise. A percentage is null where the mean size is within the margin. Agreement between methods doesn't show that they're right.", "quantities": [{"quantity": "the lowest temperature at which the film grows, limited or not, in K", "methods_and_checks": ["Our own mean-field simulations of thermal ALD on one face of the film, every 25 °C from 50 to 650 °C, with rate constants from plane-wave DFT: rev-vdW-DF2's structures and vibrations, and each functional's single points. Doses are 10 Pa of the precursor for 2 s and 100 Pa of each co-reactant for 10 s. optB88-vdW is close kin to rev-vdW-DF2, and RPBE has no dispersion, which can give a molecule a false barrier to landing. The model has only the film's own surface and buries free carbon only where a quantity says so, so it can miss the decomposition that ends a real window. It assumes that by-products never return, so that an uphill cycle can run, that a dose of Si or B limits itself, and that just one layer of a compound film can react in a cycle, and mixes freely. It also assumes that H and a co-reactant's own species don't crowd the precursor's, though in DFT's layers they do. Many windows rest on that, so a note gives rev-vdW-DF2's value with shared crowding where it differs. Each cycle has its own list of steps, whose choice can change a carbon-bearing precursor's growth hundreds of times, and decide whether there is any. A full layer can jam, since a step's products need their whole size in it, which can give a false lack of growth. Growth can be very sensitive to those sizes: making one residue 7% smaller cut one cycle's a hundredfold, and giving fragments that differ only in H their own sizes, in place of one, moved some onsets by over 200 K, in several functionals alike. Growth counts as the film's where it's near its composition, the precursor doesn't go on depositing with its residues, and no one foreign solid stays favoured, with over one atom a nm² of its foreign elements on the face, through all the doses (in unlimited growth, the precursor's) of the last cycle, or of most of the last ones where they swing. One usually is after some dose, so a real film may be impure. Growth doesn't count as self-limited where a longer dose of the precursor, or of a co-reactant with Al or Zn, was found to raise the deposit steeply, to several layers. All four functionals put every checked deposition from a halide, a carbonyl or RuO4 too far uphill, by about half of its enthalpy's mean size, so a lack of growth, or etching, may be false even where they agree. This model missed our pass mark against published processes (70% of each outcome right, and temperatures within 50 K, better than guessing their median and 75% in order). So did an earlier version, whose cases guided its changes. It ran at its own doses, on flat faces, and is fitted to no case, but wasn't built blind to any. Growth counted, self-limited or not, at any temperature that the paper tried, unless one foreign solid stayed favoured. The figures are rev-vdW-DF2's. Its new cases are too few for a pass. Of 6 processes that grew the metal, it grew it in 3, but all of those are just old cases with one more dose. In 6 that grew an oxide or a nitride, it grew no metal, but nothing else either. For 7 precursors, its temperatures of decomposition were a mean 219 K from the published ones (42% of the absolute temperature; +162 K with its sign), or 120 K (23%; +40 K) if their carbon can become graphite, against 85 K for guessing their median. Many of the published ones are only upper bounds, and one is disputed. On the old cases, which are no test of the changes, it grew the metal in 19 of the 24 that did (RPBE in 4, and rev-vdW-DF2 in 2 if every adsorbate crowds every other), and wrongly in 3 of the 11 that didn't. It was off by 78 K (16%; +58 K) in 18 lowest reported temperatures of growth, against 47 K for guessing, and by 267 K (50%; +255 K) in 8 of decomposition, or 126 K (24%; +37 K) with graphite, against 86 K. Temperatures outside 50 to 650 °C count as those ends, and without graphite 9 of the 15 precursors didn't decompose below 650 °C. Most of the processes that grew the metal burn the ligands of Ru, Rh or Ir, and none confirms the model's growth from a chloride, or of a silicide or an aluminide. The model also missed our pass mark on published processes for Co, Cu, Ni, Pt, W and four nitrides, with no silicide or aluminide among them. They were listed beforehand, but the model was then changed after runs on closely related cycles, and a few weren't calculated. In rev-vdW-DF2 it grew the metal in 13 of 15 that did (7 if every adsorbate crowds every other, and 4 in RPBE), though two of those were only a Cu precursor's own decomposition. The count stayed at 13 until more of nitrogen's steps were added, which made it 14, but that came after these results had been seen, so the gain is no test. It grew the metal in just 2 of 12 more that had been set aside as poorer tests. It grew a conducting nitride in 2 of 10 that did, and only from 450 °C. Of 28 that gave an oxide, another nitride or nothing, it wrongly grew the conductor in 11 (4 with that crowding), and nothing in 14. With O₂ or O₃ as the only co-reactant, all 12 processes of Co, Cu, Ni and W really gave oxides, but it gave the metal in 7. It was off by a mean 122 K (23% of the absolute temperature; +89 K with its sign) in 11 lowest reported temperatures of growth, most of all on the nitrides, against 79 K for guessing their median. In 11 temperatures of decomposition, many only bounds and none on Cu or Ni, it was off by 264 K (51%; +264 K), or 135 K (26%; +84 K) with graphite, against 66 K. Those figures count as 650 °C the 2 that didn't grow below that, and the 7 that didn't decompose (1 with graphite)."], "members": [{"member": "Ru(0001)", "note": "None up to 923 K in RPBE. With shared crowding, none. The cycles already deposit from 548 K in rev-vdW-DF2 (solid RuO2), 548 K in r²SCAN+rVV10 (solid RuO2) and 498 K in optB88-vdW (solid RuO2), and only the favouring of that solid keeps this from counting. How much of it would form wasn't calculated. At 375 °C rev-vdW-DF2 favours solid C after RuCp2, by 0.77 eV an atom; and RuO2 after O3, by 0.75 eV an atom. The model keeps such atoms on top, for another dose to remove, so a real film may be less pure, or that solid. The precursor's carbon has no sink in the model's main runs, so any that stays shuts the face, and limits the growth by assumption. A lack of deposition by the precursor alone, or a window's upper end, is therefore no sign that it's stable. In the other limit, if its carbon can also become graphite with no barrier, which may be too easy, the precursor alone first goes on depositing at 375 °C in rev-vdW-DF2. Only bare C atoms and chains become graphite, so any other fragments can jam the face, and delay that by over 100 K. At 225 °C in optB88-vdW the cycles don't settle, but swing, and their mean is given. Such swings need the model's uniform layer, and may not be real. Up to 400 °C the film is etched as RuO4 in only some functionals (350 to 400 °C in RPBE), so that may be their error.", "rev-vdW-DF2": 598.0, "r²SCAN+rVV10": 623.0, "optB88-vdW": 648.0}, {"member": "Ru(10-11)", "note": "None up to 923 K in RPBE. With shared crowding, none. The cycles already deposit from 448 K in rev-vdW-DF2 (solid RuO2) and 473 K in r²SCAN+rVV10 (solid RuO2), and only the favouring of that solid keeps this from counting. How much of it would form wasn't calculated. At 325 °C rev-vdW-DF2 favours solid C after RuCp2, by 0.74 eV an atom; and RuO2 after O3, by 0.69 eV an atom. The model keeps such atoms on top, for another dose to remove, so a real film may be less pure, or that solid. The precursor's carbon has no sink in the model's main runs, so any that stays shuts the face, and limits the growth by assumption. A lack of deposition by the precursor alone, or a window's upper end, is therefore no sign that it's stable. In the other limit, if its carbon can also become graphite with no barrier, which may be too easy, the precursor alone first goes on depositing at 325 °C in rev-vdW-DF2. Only bare C atoms and chains become graphite, so any other fragments can jam the face, and delay that by over 100 K. RuO3 leaves as fast as its vapour pressure in the model allows at 650 °C in r²SCAN+rVV10. That rate is an upper bound, and the pressure can be several powers of ten off, so any etching, onset or end of growth there is unsure. Up to 400 °C the film is etched as RuO4 in only some functionals (325 to 400 °C in RPBE), so that may be their error. Near or below the simulated amounts of O*, DFT's layers rebuild the face or react, so their saturation is unsure, and a real face may go on reacting.", "rev-vdW-DF2": 473.0, "r²SCAN+rVV10": 498.0, "optB88-vdW": 473.0}, {"member": "Ru(10-15)", "note": "With shared crowding, none. At 300 °C rev-vdW-DF2 favours solid C after RuCp2, by 0.05 eV an atom; and RuO2 after O3, by 0.68 eV an atom. The model keeps such atoms on top, for another dose to remove, so a real film may be less pure, or that solid. In the model all sites are alike, and each fragment and top has the best place that was found, so on this face every site can act as the step's edge, and the terraces have no paths of their own. As the precursor lands, a ligand already lets go of much of its hold on the metal, so its binding includes that, and its first barriers aren't those of the whole molecule. Whether a search finds such a form is partly chance, and can make similar precursors' binding differ by over 2 eV. The precursor's carbon has no sink in the model's main runs, so any that stays shuts the face, and limits the growth by assumption. A lack of deposition by the precursor alone, or a window's upper end, is therefore no sign that it's stable. In the other limit, if its carbon can also become graphite with no barrier, which may be too easy, the precursor alone first goes on depositing at 300 °C in rev-vdW-DF2. Only bare C atoms and chains become graphite, so any other fragments can jam the face, and delay that by over 100 K. RuO2 or RuO3 leaves as fast as its vapour pressure in the model allows at 550 to 650 °C in rev-vdW-DF2; 600 to 650 °C in r²SCAN+rVV10; 525 to 650 °C in optB88-vdW; 400 to 600 °C in RPBE. That rate is an upper bound, and the pressure can be several powers of ten off, so any etching, onset or end of growth there is unsure. Up to 400 °C the film is etched as RuO4 in only some functionals (275 to 400 °C in RPBE), so that may be their error. Near or below the simulated amounts of O*, DFT's layers rebuild the face or react, so their saturation is unsure, and a real face may go on reacting.", "rev-vdW-DF2": 448.0, "r²SCAN+rVV10": 473.0, "optB88-vdW": 473.0, "RPBE": 473.0}], "agreement": {"margin": 25.0, "all methods but RPBE": {"on_each_member's_sign": {"agree": 3, "disagree": 0}, "on_each_pair's_order": {"agree": 2, "disagree": 0, "too_close_to_tell": 1}}, "all methods": {"on_each_member's_sign": {"agree": 3, "disagree": 0}, "on_each_pair's_order": {"agree": 2, "disagree": 0, "too_close_to_tell": 1}}, "r²SCAN+rVV10 against rev-vdW-DF2": {"on_each_member's_sign": {"agree": 3, "disagree": 0}, "on_each_pair's_order": {"agree": 2, "disagree": 0, "too_close_to_tell": 1}, "mean_difference": 25.0, "mean_absolute_difference_as_percent_of_the_mean_size": 4.9, "mean_absolute_difference_in_changes_between_members_as_percent_of_their_mean_size": 0.0}, "optB88-vdW against rev-vdW-DF2": {"on_each_member's_sign": {"agree": 3, "disagree": 0}, "on_each_pair's_order": {"agree": 2, "disagree": 0, "too_close_to_tell": 1}, "mean_difference": 25.0, "mean_absolute_difference_as_percent_of_the_mean_size": 4.9, "mean_absolute_difference_in_changes_between_members_as_percent_of_their_mean_size": 33.3}}}, {"quantity": "the lowest temperature at which one dose of the precursor by itself leaves a C atom a nm² in broken ligands, in K", "methods_and_checks": ["Our own mean-field simulations of thermal ALD on one face of the film, every 25 °C from 50 to 650 °C, with rate constants from plane-wave DFT: rev-vdW-DF2's structures and vibrations, and each functional's single points. Doses are 10 Pa of the precursor for 2 s and 100 Pa of each co-reactant for 10 s. optB88-vdW is close kin to rev-vdW-DF2, and RPBE has no dispersion, which can give a molecule a false barrier to landing. The model has only the film's own surface and buries free carbon only where a quantity says so, so it can miss the decomposition that ends a real window. It assumes that by-products never return, so that an uphill cycle can run, that a dose of Si or B limits itself, and that just one layer of a compound film can react in a cycle, and mixes freely. It also assumes that H and a co-reactant's own species don't crowd the precursor's, though in DFT's layers they do. Many windows rest on that, so a note gives rev-vdW-DF2's value with shared crowding where it differs. Each cycle has its own list of steps, whose choice can change a carbon-bearing precursor's growth hundreds of times, and decide whether there is any. A full layer can jam, since a step's products need their whole size in it, which can give a false lack of growth. Growth can be very sensitive to those sizes: making one residue 7% smaller cut one cycle's a hundredfold, and giving fragments that differ only in H their own sizes, in place of one, moved some onsets by over 200 K, in several functionals alike. Growth counts as the film's where it's near its composition, the precursor doesn't go on depositing with its residues, and no one foreign solid stays favoured, with over one atom a nm² of its foreign elements on the face, through all the doses (in unlimited growth, the precursor's) of the last cycle, or of most of the last ones where they swing. One usually is after some dose, so a real film may be impure. Growth doesn't count as self-limited where a longer dose of the precursor, or of a co-reactant with Al or Zn, was found to raise the deposit steeply, to several layers. All four functionals put every checked deposition from a halide, a carbonyl or RuO4 too far uphill, by about half of its enthalpy's mean size, so a lack of growth, or etching, may be false even where they agree. This model missed our pass mark against published processes (70% of each outcome right, and temperatures within 50 K, better than guessing their median and 75% in order). So did an earlier version, whose cases guided its changes. It ran at its own doses, on flat faces, and is fitted to no case, but wasn't built blind to any. Growth counted, self-limited or not, at any temperature that the paper tried, unless one foreign solid stayed favoured. The figures are rev-vdW-DF2's. Its new cases are too few for a pass. Of 6 processes that grew the metal, it grew it in 3, but all of those are just old cases with one more dose. In 6 that grew an oxide or a nitride, it grew no metal, but nothing else either. For 7 precursors, its temperatures of decomposition were a mean 219 K from the published ones (42% of the absolute temperature; +162 K with its sign), or 120 K (23%; +40 K) if their carbon can become graphite, against 85 K for guessing their median. Many of the published ones are only upper bounds, and one is disputed. On the old cases, which are no test of the changes, it grew the metal in 19 of the 24 that did (RPBE in 4, and rev-vdW-DF2 in 2 if every adsorbate crowds every other), and wrongly in 3 of the 11 that didn't. It was off by 78 K (16%; +58 K) in 18 lowest reported temperatures of growth, against 47 K for guessing, and by 267 K (50%; +255 K) in 8 of decomposition, or 126 K (24%; +37 K) with graphite, against 86 K. Temperatures outside 50 to 650 °C count as those ends, and without graphite 9 of the 15 precursors didn't decompose below 650 °C. Most of the processes that grew the metal burn the ligands of Ru, Rh or Ir, and none confirms the model's growth from a chloride, or of a silicide or an aluminide. The model also missed our pass mark on published processes for Co, Cu, Ni, Pt, W and four nitrides, with no silicide or aluminide among them. They were listed beforehand, but the model was then changed after runs on closely related cycles, and a few weren't calculated. In rev-vdW-DF2 it grew the metal in 13 of 15 that did (7 if every adsorbate crowds every other, and 4 in RPBE), though two of those were only a Cu precursor's own decomposition. The count stayed at 13 until more of nitrogen's steps were added, which made it 14, but that came after these results had been seen, so the gain is no test. It grew the metal in just 2 of 12 more that had been set aside as poorer tests. It grew a conducting nitride in 2 of 10 that did, and only from 450 °C. Of 28 that gave an oxide, another nitride or nothing, it wrongly grew the conductor in 11 (4 with that crowding), and nothing in 14. With O₂ or O₃ as the only co-reactant, all 12 processes of Co, Cu, Ni and W really gave oxides, but it gave the metal in 7. It was off by a mean 122 K (23% of the absolute temperature; +89 K with its sign) in 11 lowest reported temperatures of growth, most of all on the nitrides, against 79 K for guessing their median. In 11 temperatures of decomposition, many only bounds and none on Cu or Ni, it was off by 264 K (51%; +264 K), or 135 K (26%; +84 K) with graphite, against 66 K. Those figures count as 650 °C the 2 that didn't grow below that, and the 7 that didn't decompose (1 with graphite)."], "members": [{"member": "Ru(0001)", "note": "None up to 923 K in RPBE. Perhaps lower in rev-vdW-DF2, r²SCAN+rVV10 and optB88-vdW. The precursor's carbon has no sink in the model's main runs, so any that stays shuts the face, and limits the growth by assumption. A lack of deposition by the precursor alone, or a window's upper end, is therefore no sign that it's stable. In the other limit, if its carbon can also become graphite with no barrier, which may be too easy, the precursor alone first goes on depositing at 375 °C in rev-vdW-DF2. Only bare C atoms and chains become graphite, so any other fragments can jam the face, and delay that by over 100 K.", "rev-vdW-DF2": 323.0, "r²SCAN+rVV10": 323.0, "optB88-vdW": 323.0}, {"member": "Ru(10-11)", "note": "None up to 923 K in RPBE. Perhaps lower in rev-vdW-DF2, r²SCAN+rVV10 and optB88-vdW. The precursor's carbon has no sink in the model's main runs, so any that stays shuts the face, and limits the growth by assumption. A lack of deposition by the precursor alone, or a window's upper end, is therefore no sign that it's stable. In the other limit, if its carbon can also become graphite with no barrier, which may be too easy, the precursor alone first goes on depositing at 325 °C in rev-vdW-DF2. Only bare C atoms and chains become graphite, so any other fragments can jam the face, and delay that by over 100 K.", "rev-vdW-DF2": 323.0, "r²SCAN+rVV10": 323.0, "optB88-vdW": 323.0}, {"member": "Ru(10-15)", "note": "Perhaps lower in rev-vdW-DF2, r²SCAN+rVV10, optB88-vdW and RPBE. In the model all sites are alike, and each fragment and top has the best place that was found, so on this face every site can act as the step's edge, and the terraces have no paths of their own. As the precursor lands, a ligand already lets go of much of its hold on the metal, so its binding includes that, and its first barriers aren't those of the whole molecule. Whether a search finds such a form is partly chance, and can make similar precursors' binding differ by over 2 eV. The precursor's carbon has no sink in the model's main runs, so any that stays shuts the face, and limits the growth by assumption. A lack of deposition by the precursor alone, or a window's upper end, is therefore no sign that it's stable. In the other limit, if its carbon can also become graphite with no barrier, which may be too easy, the precursor alone first goes on depositing at 300 °C in rev-vdW-DF2. Only bare C atoms and chains become graphite, so any other fragments can jam the face, and delay that by over 100 K.", "rev-vdW-DF2": 323.0, "r²SCAN+rVV10": 323.0, "optB88-vdW": 323.0, "RPBE": 323.0}], "agreement": {"margin": 25.0, "all methods but RPBE": {"on_each_member's_sign": {"agree": 3, "disagree": 0}, "on_each_pair's_order": {"agree": 0, "disagree": 0, "too_close_to_tell": 3}}, "all methods": {"on_each_member's_sign": {"agree": 3, "disagree": 0}, "on_each_pair's_order": {"agree": 0, "disagree": 0, "too_close_to_tell": 3}}, "r²SCAN+rVV10 against rev-vdW-DF2": {"on_each_member's_sign": {"agree": 3, "disagree": 0}, "on_each_pair's_order": {"agree": 0, "disagree": 0, "too_close_to_tell": 3}, "mean_difference": 0.0, "mean_absolute_difference_as_percent_of_the_mean_size": 0.0, "mean_absolute_difference_in_changes_between_members_as_percent_of_their_mean_size": null}, "optB88-vdW against rev-vdW-DF2": {"on_each_member's_sign": {"agree": 3, "disagree": 0}, "on_each_pair's_order": {"agree": 0, "disagree": 0, "too_close_to_tell": 3}, "mean_difference": 0.0, "mean_absolute_difference_as_percent_of_the_mean_size": 0.0, "mean_absolute_difference_in_changes_between_members_as_percent_of_their_mean_size": null}}}, {"quantity": "the lowest temperature at which the precursor by itself goes on depositing if its carbon can also become graphite with no barrier, in K", "methods_and_checks": ["Our own mean-field simulations of thermal ALD on one face of the film, every 25 °C from 50 to 650 °C, with rate constants from plane-wave DFT: rev-vdW-DF2's structures and vibrations, and each functional's single points. Doses are 10 Pa of the precursor for 2 s and 100 Pa of each co-reactant for 10 s. optB88-vdW is close kin to rev-vdW-DF2, and RPBE has no dispersion, which can give a molecule a false barrier to landing. The model has only the film's own surface and buries free carbon only where a quantity says so, so it can miss the decomposition that ends a real window. It assumes that by-products never return, so that an uphill cycle can run, that a dose of Si or B limits itself, and that just one layer of a compound film can react in a cycle, and mixes freely. It also assumes that H and a co-reactant's own species don't crowd the precursor's, though in DFT's layers they do. Many windows rest on that, so a note gives rev-vdW-DF2's value with shared crowding where it differs. Each cycle has its own list of steps, whose choice can change a carbon-bearing precursor's growth hundreds of times, and decide whether there is any. A full layer can jam, since a step's products need their whole size in it, which can give a false lack of growth. Growth can be very sensitive to those sizes: making one residue 7% smaller cut one cycle's a hundredfold, and giving fragments that differ only in H their own sizes, in place of one, moved some onsets by over 200 K, in several functionals alike. Growth counts as the film's where it's near its composition, the precursor doesn't go on depositing with its residues, and no one foreign solid stays favoured, with over one atom a nm² of its foreign elements on the face, through all the doses (in unlimited growth, the precursor's) of the last cycle, or of most of the last ones where they swing. One usually is after some dose, so a real film may be impure. Growth doesn't count as self-limited where a longer dose of the precursor, or of a co-reactant with Al or Zn, was found to raise the deposit steeply, to several layers. All four functionals put every checked deposition from a halide, a carbonyl or RuO4 too far uphill, by about half of its enthalpy's mean size, so a lack of growth, or etching, may be false even where they agree. This model missed our pass mark against published processes (70% of each outcome right, and temperatures within 50 K, better than guessing their median and 75% in order). So did an earlier version, whose cases guided its changes. It ran at its own doses, on flat faces, and is fitted to no case, but wasn't built blind to any. Growth counted, self-limited or not, at any temperature that the paper tried, unless one foreign solid stayed favoured. The figures are rev-vdW-DF2's. Its new cases are too few for a pass. Of 6 processes that grew the metal, it grew it in 3, but all of those are just old cases with one more dose. In 6 that grew an oxide or a nitride, it grew no metal, but nothing else either. For 7 precursors, its temperatures of decomposition were a mean 219 K from the published ones (42% of the absolute temperature; +162 K with its sign), or 120 K (23%; +40 K) if their carbon can become graphite, against 85 K for guessing their median. Many of the published ones are only upper bounds, and one is disputed. On the old cases, which are no test of the changes, it grew the metal in 19 of the 24 that did (RPBE in 4, and rev-vdW-DF2 in 2 if every adsorbate crowds every other), and wrongly in 3 of the 11 that didn't. It was off by 78 K (16%; +58 K) in 18 lowest reported temperatures of growth, against 47 K for guessing, and by 267 K (50%; +255 K) in 8 of decomposition, or 126 K (24%; +37 K) with graphite, against 86 K. Temperatures outside 50 to 650 °C count as those ends, and without graphite 9 of the 15 precursors didn't decompose below 650 °C. Most of the processes that grew the metal burn the ligands of Ru, Rh or Ir, and none confirms the model's growth from a chloride, or of a silicide or an aluminide. The model also missed our pass mark on published processes for Co, Cu, Ni, Pt, W and four nitrides, with no silicide or aluminide among them. They were listed beforehand, but the model was then changed after runs on closely related cycles, and a few weren't calculated. In rev-vdW-DF2 it grew the metal in 13 of 15 that did (7 if every adsorbate crowds every other, and 4 in RPBE), though two of those were only a Cu precursor's own decomposition. The count stayed at 13 until more of nitrogen's steps were added, which made it 14, but that came after these results had been seen, so the gain is no test. It grew the metal in just 2 of 12 more that had been set aside as poorer tests. It grew a conducting nitride in 2 of 10 that did, and only from 450 °C. Of 28 that gave an oxide, another nitride or nothing, it wrongly grew the conductor in 11 (4 with that crowding), and nothing in 14. With O₂ or O₃ as the only co-reactant, all 12 processes of Co, Cu, Ni and W really gave oxides, but it gave the metal in 7. It was off by a mean 122 K (23% of the absolute temperature; +89 K with its sign) in 11 lowest reported temperatures of growth, most of all on the nitrides, against 79 K for guessing their median. In 11 temperatures of decomposition, many only bounds and none on Cu or Ni, it was off by 264 K (51%; +264 K), or 135 K (26%; +84 K) with graphite, against 66 K. Those figures count as 650 °C the 2 that didn't grow below that, and the 7 that didn't decompose (1 with graphite)."], "members": [{"member": "Ru(0001)", "note": "No temperature can be given in RPBE. With shared crowding, 623 K. The precursor's carbon has no sink in the model's main runs, so any that stays shuts the face, and limits the growth by assumption. A lack of deposition by the precursor alone, or a window's upper end, is therefore no sign that it's stable. In the other limit, if its carbon can also become graphite with no barrier, which may be too easy, the precursor alone first goes on depositing at 375 °C in rev-vdW-DF2. Only bare C atoms and chains become graphite, so any other fragments can jam the face, and delay that by over 100 K.", "rev-vdW-DF2": 648.0, "r²SCAN+rVV10": 673.0, "optB88-vdW": 623.0}, {"member": "Ru(10-11)", "note": "No temperature can be given in RPBE. The precursor's carbon has no sink in the model's main runs, so any that stays shuts the face, and limits the growth by assumption. A lack of deposition by the precursor alone, or a window's upper end, is therefore no sign that it's stable. In the other limit, if its carbon can also become graphite with no barrier, which may be too easy, the precursor alone first goes on depositing at 325 °C in rev-vdW-DF2. Only bare C atoms and chains become graphite, so any other fragments can jam the face, and delay that by over 100 K.", "rev-vdW-DF2": 598.0, "r²SCAN+rVV10": 623.0, "optB88-vdW": 598.0}, {"member": "Ru(10-15)", "note": "In the model all sites are alike, and each fragment and top has the best place that was found, so on this face every site can act as the step's edge, and the terraces have no paths of their own. As the precursor lands, a ligand already lets go of much of its hold on the metal, so its binding includes that, and its first barriers aren't those of the whole molecule. Whether a search finds such a form is partly chance, and can make similar precursors' binding differ by over 2 eV. The precursor's carbon has no sink in the model's main runs, so any that stays shuts the face, and limits the growth by assumption. A lack of deposition by the precursor alone, or a window's upper end, is therefore no sign that it's stable. In the other limit, if its carbon can also become graphite with no barrier, which may be too easy, the precursor alone first goes on depositing at 300 °C in rev-vdW-DF2. Only bare C atoms and chains become graphite, so any other fragments can jam the face, and delay that by over 100 K.", "rev-vdW-DF2": 573.0, "r²SCAN+rVV10": 623.0, "optB88-vdW": 573.0, "RPBE": 573.0}], "agreement": {"margin": 25.0, "all methods but RPBE": {"on_each_member's_sign": {"agree": 3, "disagree": 0}, "on_each_pair's_order": {"agree": 1, "disagree": 0, "too_close_to_tell": 2}}, "all methods": {"on_each_member's_sign": {"agree": 3, "disagree": 0}, "on_each_pair's_order": {"agree": 1, "disagree": 0, "too_close_to_tell": 2}}, "r²SCAN+rVV10 against rev-vdW-DF2": {"on_each_member's_sign": {"agree": 3, "disagree": 0}, "on_each_pair's_order": {"agree": 2, "disagree": 0, "too_close_to_tell": 1}, "mean_difference": 33.3, "mean_absolute_difference_as_percent_of_the_mean_size": 5.5, "mean_absolute_difference_in_changes_between_members_as_percent_of_their_mean_size": 33.3}, "optB88-vdW against rev-vdW-DF2": {"on_each_member's_sign": {"agree": 3, "disagree": 0}, "on_each_pair's_order": {"agree": 1, "disagree": 0, "too_close_to_tell": 2}, "mean_difference": -8.33, "mean_absolute_difference_as_percent_of_the_mean_size": 1.4, "mean_absolute_difference_in_changes_between_members_as_percent_of_their_mean_size": 33.3}}}, {"quantity": "the width of the film's window of self-limited growth up to 400 °C, in K (25 for each temperature in it)", "methods_and_checks": ["Our own mean-field simulations of thermal ALD on one face of the film, every 25 °C from 50 to 650 °C, with rate constants from plane-wave DFT: rev-vdW-DF2's structures and vibrations, and each functional's single points. Doses are 10 Pa of the precursor for 2 s and 100 Pa of each co-reactant for 10 s. optB88-vdW is close kin to rev-vdW-DF2, and RPBE has no dispersion, which can give a molecule a false barrier to landing. The model has only the film's own surface and buries free carbon only where a quantity says so, so it can miss the decomposition that ends a real window. It assumes that by-products never return, so that an uphill cycle can run, that a dose of Si or B limits itself, and that just one layer of a compound film can react in a cycle, and mixes freely. It also assumes that H and a co-reactant's own species don't crowd the precursor's, though in DFT's layers they do. Many windows rest on that, so a note gives rev-vdW-DF2's value with shared crowding where it differs. Each cycle has its own list of steps, whose choice can change a carbon-bearing precursor's growth hundreds of times, and decide whether there is any. A full layer can jam, since a step's products need their whole size in it, which can give a false lack of growth. Growth can be very sensitive to those sizes: making one residue 7% smaller cut one cycle's a hundredfold, and giving fragments that differ only in H their own sizes, in place of one, moved some onsets by over 200 K, in several functionals alike. Growth counts as the film's where it's near its composition, the precursor doesn't go on depositing with its residues, and no one foreign solid stays favoured, with over one atom a nm² of its foreign elements on the face, through all the doses (in unlimited growth, the precursor's) of the last cycle, or of most of the last ones where they swing. One usually is after some dose, so a real film may be impure. Growth doesn't count as self-limited where a longer dose of the precursor, or of a co-reactant with Al or Zn, was found to raise the deposit steeply, to several layers. All four functionals put every checked deposition from a halide, a carbonyl or RuO4 too far uphill, by about half of its enthalpy's mean size, so a lack of growth, or etching, may be false even where they agree. This model missed our pass mark against published processes (70% of each outcome right, and temperatures within 50 K, better than guessing their median and 75% in order). So did an earlier version, whose cases guided its changes. It ran at its own doses, on flat faces, and is fitted to no case, but wasn't built blind to any. Growth counted, self-limited or not, at any temperature that the paper tried, unless one foreign solid stayed favoured. The figures are rev-vdW-DF2's. Its new cases are too few for a pass. Of 6 processes that grew the metal, it grew it in 3, but all of those are just old cases with one more dose. In 6 that grew an oxide or a nitride, it grew no metal, but nothing else either. For 7 precursors, its temperatures of decomposition were a mean 219 K from the published ones (42% of the absolute temperature; +162 K with its sign), or 120 K (23%; +40 K) if their carbon can become graphite, against 85 K for guessing their median. Many of the published ones are only upper bounds, and one is disputed. On the old cases, which are no test of the changes, it grew the metal in 19 of the 24 that did (RPBE in 4, and rev-vdW-DF2 in 2 if every adsorbate crowds every other), and wrongly in 3 of the 11 that didn't. It was off by 78 K (16%; +58 K) in 18 lowest reported temperatures of growth, against 47 K for guessing, and by 267 K (50%; +255 K) in 8 of decomposition, or 126 K (24%; +37 K) with graphite, against 86 K. Temperatures outside 50 to 650 °C count as those ends, and without graphite 9 of the 15 precursors didn't decompose below 650 °C. Most of the processes that grew the metal burn the ligands of Ru, Rh or Ir, and none confirms the model's growth from a chloride, or of a silicide or an aluminide. The model also missed our pass mark on published processes for Co, Cu, Ni, Pt, W and four nitrides, with no silicide or aluminide among them. They were listed beforehand, but the model was then changed after runs on closely related cycles, and a few weren't calculated. In rev-vdW-DF2 it grew the metal in 13 of 15 that did (7 if every adsorbate crowds every other, and 4 in RPBE), though two of those were only a Cu precursor's own decomposition. The count stayed at 13 until more of nitrogen's steps were added, which made it 14, but that came after these results had been seen, so the gain is no test. It grew the metal in just 2 of 12 more that had been set aside as poorer tests. It grew a conducting nitride in 2 of 10 that did, and only from 450 °C. Of 28 that gave an oxide, another nitride or nothing, it wrongly grew the conductor in 11 (4 with that crowding), and nothing in 14. With O₂ or O₃ as the only co-reactant, all 12 processes of Co, Cu, Ni and W really gave oxides, but it gave the metal in 7. It was off by a mean 122 K (23% of the absolute temperature; +89 K with its sign) in 11 lowest reported temperatures of growth, most of all on the nitrides, against 79 K for guessing their median. In 11 temperatures of decomposition, many only bounds and none on Cu or Ni, it was off by 264 K (51%; +264 K), or 135 K (26%; +84 K) with graphite, against 66 K. Those figures count as 650 °C the 2 that didn't grow below that, and the 7 that didn't decompose (1 with graphite)."], "members": [{"member": "Ru(0001)", "note": "With shared crowding, 0 K. The precursor's own deposition leaves 50 K of rev-vdW-DF2's window if its carbon can also become graphite with no barrier. At 375 °C rev-vdW-DF2 favours solid C after RuCp2, by 0.77 eV an atom; and RuO2 after O3, by 0.75 eV an atom. The model keeps such atoms on top, for another dose to remove, so a real film may be less pure, or that solid. The precursor's carbon has no sink in the model's main runs, so any that stays shuts the face, and limits the growth by assumption. A lack of deposition by the precursor alone, or a window's upper end, is therefore no sign that it's stable. In the other limit, if its carbon can also become graphite with no barrier, which may be too easy, the precursor alone first goes on depositing at 375 °C in rev-vdW-DF2. Only bare C atoms and chains become graphite, so any other fragments can jam the face, and delay that by over 100 K. At 225 °C in optB88-vdW the cycles don't settle, but swing, and their mean is given. Such swings need the model's uniform layer, and may not be real. Up to 400 °C the film is etched as RuO4 in only some functionals (350 to 400 °C in RPBE), so that may be their error.", "rev-vdW-DF2": 100.0, "r²SCAN+rVV10": 75.0, "optB88-vdW": 50.0, "RPBE": 0.0}, {"member": "Ru(10-11)", "note": "With shared crowding, 0 K. The precursor's own deposition leaves 75 K of rev-vdW-DF2's window if its carbon can also become graphite with no barrier. At 325 °C rev-vdW-DF2 favours solid C after RuCp2, by 0.74 eV an atom; and RuO2 after O3, by 0.69 eV an atom. The model keeps such atoms on top, for another dose to remove, so a real film may be less pure, or that solid. The precursor's carbon has no sink in the model's main runs, so any that stays shuts the face, and limits the growth by assumption. A lack of deposition by the precursor alone, or a window's upper end, is therefore no sign that it's stable. In the other limit, if its carbon can also become graphite with no barrier, which may be too easy, the precursor alone first goes on depositing at 325 °C in rev-vdW-DF2. Only bare C atoms and chains become graphite, so any other fragments can jam the face, and delay that by over 100 K. RuO3 leaves as fast as its vapour pressure in the model allows at 650 °C in r²SCAN+rVV10. That rate is an upper bound, and the pressure can be several powers of ten off, so any etching, onset or end of growth there is unsure. Up to 400 °C the film is etched as RuO4 in only some functionals (325 to 400 °C in RPBE), so that may be their error. Near or below the simulated amounts of O*, DFT's layers rebuild the face or react, so their saturation is unsure, and a real face may go on reacting.", "rev-vdW-DF2": 175.0, "r²SCAN+rVV10": 175.0, "optB88-vdW": 150.0, "RPBE": 0.0}, {"member": "Ru(10-15)", "note": "With shared crowding, 0 K. The precursor's own deposition leaves 125 K of rev-vdW-DF2's window if its carbon can also become graphite with no barrier. At 300 °C rev-vdW-DF2 favours solid C after RuCp2, by 0.05 eV an atom; and RuO2 after O3, by 0.68 eV an atom. The model keeps such atoms on top, for another dose to remove, so a real film may be less pure, or that solid. In the model all sites are alike, and each fragment and top has the best place that was found, so on this face every site can act as the step's edge, and the terraces have no paths of their own. As the precursor lands, a ligand already lets go of much of its hold on the metal, so its binding includes that, and its first barriers aren't those of the whole molecule. Whether a search finds such a form is partly chance, and can make similar precursors' binding differ by over 2 eV. The precursor's carbon has no sink in the model's main runs, so any that stays shuts the face, and limits the growth by assumption. A lack of deposition by the precursor alone, or a window's upper end, is therefore no sign that it's stable. In the other limit, if its carbon can also become graphite with no barrier, which may be too easy, the precursor alone first goes on depositing at 300 °C in rev-vdW-DF2. Only bare C atoms and chains become graphite, so any other fragments can jam the face, and delay that by over 100 K. RuO2 or RuO3 leaves as fast as its vapour pressure in the model allows at 550 to 650 °C in rev-vdW-DF2; 600 to 650 °C in r²SCAN+rVV10; 525 to 650 °C in optB88-vdW; 400 to 600 °C in RPBE. That rate is an upper bound, and the pressure can be several powers of ten off, so any etching, onset or end of growth there is unsure. Up to 400 °C the film is etched as RuO4 in only some functionals (275 to 400 °C in RPBE), so that may be their error. Near or below the simulated amounts of O*, DFT's layers rebuild the face or react, so their saturation is unsure, and a real face may go on reacting.", "rev-vdW-DF2": 250.0, "r²SCAN+rVV10": 200.0, "optB88-vdW": 225.0, "RPBE": 75.0}], "agreement": {"margin": 25.0, "all methods but RPBE": {"on_each_member's_sign": {"agree": 3, "disagree": 0}, "on_each_pair's_order": {"agree": 2, "disagree": 0, "too_close_to_tell": 1}}, "all methods": {"on_each_member's_sign": {"agree": 1, "disagree": 0, "too_close_to_tell": 2}, "on_each_pair's_order": {"agree": 1, "disagree": 0, "too_close_to_tell": 2}}, "r²SCAN+rVV10 against rev-vdW-DF2": {"on_each_member's_sign": {"agree": 3, "disagree": 0}, "on_each_pair's_order": {"agree": 2, "disagree": 0, "too_close_to_tell": 1}, "mean_difference": -25.0, "mean_absolute_difference_as_percent_of_the_mean_size": 14.3, "mean_absolute_difference_in_changes_between_members_as_percent_of_their_mean_size": 33.3}, "optB88-vdW against rev-vdW-DF2": {"on_each_member's_sign": {"agree": 3, "disagree": 0}, "on_each_pair's_order": {"agree": 3, "disagree": 0}, "mean_difference": -33.3, "mean_absolute_difference_as_percent_of_the_mean_size": 19.0, "mean_absolute_difference_in_changes_between_members_as_percent_of_their_mean_size": 16.7}, "RPBE against rev-vdW-DF2": {"on_each_member's_sign": {"agree": 1, "disagree": 0, "too_close_to_tell": 2}, "on_each_pair's_order": {"agree": 2, "disagree": 0, "too_close_to_tell": 1}, "mean_difference": -150.0, "mean_absolute_difference_as_percent_of_the_mean_size": 85.7, "mean_absolute_difference_in_changes_between_members_as_percent_of_their_mean_size": 50.0}}}]}